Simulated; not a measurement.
{"property": "nucleation of a metal on a surface: a small cluster, flat against heaped", "metal": "Ru", "atoms": 2, "substrate": "monolayer MoS₂", "series": ["Ru clusters on monolayer MoS₂, by the number of atoms", "Clusters of 2 atoms on monolayer MoS₂, by the metal", "Clusters of 2 Ru atoms, by the substrate"], "slab": "It's one free-standing layer. Its cell has 48 atoms.", "method": "Plane-wave PAW DFT, with a dipole correction, a 2×2 k-mesh and 0.03 eV of Gaussian smearing, from which the energies are extrapolated to none. r²SCAN+rVV10 (cutoff 450 eV) chose the structures. PBEsol (420 eV) and rev-vdW-DF2 (420 eV) relaxed those again wherever they give a value, with no wider search. Each of these has its own lattice constant. HSE06+D3(BJ) (420 eV) gives single points on r²SCAN+rVV10's structures. In the DFT code each final energy had a search for lower electronic states with collinear spins, which doesn't try every magnetic order. There is no spin–orbit, zero-point or thermal term, and no vibrations were calculated. The free atom is in each method's lowest state, which needn't be the real atom's.", "search": "The learned potentials PET-MAD-S v1.6.0 and PET-OMat-S v1.0.0 (with D3) and a third one relaxed 350 random, grown and altered starts, and any that split or came within 4.3 Å of its periodic image was dropped. r²SCAN+rVV10 at 450 eV on a 1×1 k-mesh shifted off Γ began to relax 19 of their low structures, and went on with 8, of which 4 had the full settings. A potential also chose some of the relaxations' steps, but every structure here ends on DFT's own forces (at most 0.06 eV/Å, or 0.08 in the other relaxed methods).", "definitions": "A cluster is heaped if an atom sits on top of others, or stands over 1.2 Å above one and clearly further from the slab, so an upright one counts. Any other is called flat, and can be tilted, puckered or even three-dimensional. Either may be a saddle. One under which a bond of the slab has parted counts apart, as reacted. Reactions, alloying and defects weren't searched for. But for their difference, the energies are of the lower of flat and heaped, and a positive binding is a gain.", "known_errors": "This method missed our own marks against measurements. In r²SCAN+rVV10, dimers' binding on metals had a median error of 47% (0.09 eV; always guessing the measured median gives 34%), too strong in 6 of 14, with the right sign in 10 of 11 changes over 0.1 eV. Lone atoms' binding, nearly all on metals, had a median error of 26% (0.53 eV; always guessing the measured median gives 15%), too strong in 21 of 26, with the right sign in 48 of 62 changes over 0.1 eV. Whether the flat cluster of six is the lower gave the observed wetting in 50 of 59 pairs, and wrongly said 'wets' in 9 and 'does not wet' in 0, while guessing that metals alone are wetted gets 50. No nitride, silica or passivated face was among these. A search of twice the effort from another seed, on 25 random pairs of this sort, ended over 0.1 eV lower for 8 of 129 structures and as much higher for 1 (by at most 1.2 eV, or 11% of that one's binding against free atoms). It found 6 forms that the first hadn't, and missed 3. With a denser mesh (and a metal one layer thicker) or a wider sheet, the binding per atom of 12 clusters of four against free atoms moved by at most 0.09 eV (2%). Heaped less flat moved by at most 0.11 eV (10% of its mean size), but for one case whose new search missed the lowest heap, by 2.0 eV.", "doubts": ["Some of these results are doubtful; see the notes after them."], "energies_eV": {"binding per atom, against lone adatoms": {"r²SCAN+rVV10": 0.39, "PBEsol": 0.62, "rev-vdW-DF2": 0.56, "HSE06+D3(BJ)": 0.27}, "binding of the last atom, against a lone adatom": {"r²SCAN+rVV10": 0.78, "PBEsol": 1.24, "rev-vdW-DF2": 1.12, "HSE06+D3(BJ)": 0.53}, "energy per atom over the bulk metal": {"r²SCAN+rVV10": 3.44, "PBEsol": 3.39, "rev-vdW-DF2": 3.41}, "binding per atom, against free atoms": {"r²SCAN+rVV10": 3.23, "PBEsol": 4.38, "rev-vdW-DF2": 3.75, "HSE06+D3(BJ)": 2.97}}, "agreement_on_the_sign": {"binding per atom, against lone adatoms": "all 4 methods agree"}, "reacted_over_the_lowest_intact_in_r²SCAN+rVV10_eV": -1.13, "structures_in_r²SCAN+rVV10": {"surface_cell_ang": [[12.69, 0.0], [6.34, 10.99]], "flat": {"shape": "a line", "raised_atoms": 0, "distances_between_neighbours_ang": [2.74], "each_atom's_nearest_in_the_slab_ang": ["S 2.14, S 2.21, S 2.35", "S 2.14, S 2.21, S 2.34"], "heights_over_the_clean_slab's_highest_atom_but_H_ang": [1.21, 1.21], "largest_move_of_a_slab_atom_but_H_ang": 0.19, "bader_charge_e": 0.62, "atoms'_Hirshfeld_moments_muB": [0.8, 0.8], "moment_of_the_cell_muB": 2.0, "highest_filled_and_lowest_empty_level_on_the_mesh_from_the_vacuum_eV": [-5.01, -4.48], "binding_within_the_cluster_lifted_off_and_frozen_eV": 1.8, "binding_of_that_frozen_cluster_to_the_slab_eV": 4.66, "distance_to_its_periodic_image_ang": 10.0, "atoms_from_its_middle_ang": ["Ru 1.37 0.00 0.00", "Ru -1.37 0.00 0.00"], "nearest_slab_atoms_ang": ["S 0.00 1.13 -1.19", "S -1.58 -1.89 -1.12", "S 1.58 -1.89 -1.13", "S -3.17 0.92 -1.18", "S 3.17 0.92 -1.18", "Mo -1.58 0.02 -2.78", "Mo 1.58 0.02 -2.78"]}, "heaped": {"shape": "a line", "raised_atoms": 1, "distances_between_neighbours_ang": [2.29], "each_atom's_nearest_in_the_slab_ang": ["S 3.65", "S 2.26, S 2.27, S 2.27"], "heights_over_the_clean_slab's_highest_atom_but_H_ang": [3.43, 1.18], "largest_move_of_a_slab_atom_but_H_ang": 0.22, "bader_charge_e": 0.5, "atoms'_Hirshfeld_moments_muB": [3.5, 1.4], "moment_of_the_cell_muB": 6.0, "highest_filled_and_lowest_empty_level_on_the_mesh_from_the_vacuum_eV": [-4.59, -4.21], "binding_within_the_cluster_lifted_off_and_frozen_eV": 2.79, "binding_of_that_frozen_cluster_to_the_slab_eV": 1.83, "distance_to_its_periodic_image_ang": 12.5, "atoms_from_its_middle_ang": ["Ru -0.18 -0.14 1.12", "Ru 0.18 0.14 -1.12"], "nearest_slab_atoms_ang": ["S -1.54 -0.85 -2.19", "S 1.93 -0.81 -2.21", "S 0.22 2.13 -2.21", "Mo 0.20 -1.67 -3.76", "Mo -1.38 1.07 -3.76", "Mo 1.81 1.08 -3.78"]}, "reacted": {"shape": "a line", "distances_between_neighbours_ang": [2.44], "each_atom's_nearest_in_the_slab_ang": ["S 2.35, Mo 2.60, Mo 2.60, S 2.62, S 2.62", "S 2.16, S 2.26, S 2.26"], "heights_over_the_clean_slab's_highest_atom_but_H_ang": [0.28, 1.19], "slab_bonds_parted": {"Mo–S": 3}, "largest_move_of_a_slab_atom_but_H_ang": 2.56, "bader_charge_e": 0.7, "atoms'_Hirshfeld_moments_muB": [1.4, 0.1], "moment_of_the_cell_muB": 2.0, "highest_filled_and_lowest_empty_level_on_the_mesh_from_the_vacuum_eV": [-5.44, -5.03], "distance_to_its_periodic_image_ang": 10.8, "atoms_from_its_middle_ang": ["Ru 0.98 0.57 -0.46", "Ru -0.98 -0.57 0.46"], "nearest_slab_atoms_ang": ["S 0.47 0.27 1.82", "S -1.15 -2.51 -0.70", "S -2.74 0.26 -0.70", "Mo 0.47 2.14 -2.46", "Mo 2.09 -0.66 -2.46", "S 3.56 0.27 -0.80", "S 2.01 2.95 -0.80", "Mo -1.03 -0.60 -2.25", "S -1.09 2.99 -0.83", "S 2.04 -2.44 -0.83"]}}, "states_in_HSE06+D3(BJ)": {"flat": {"moment_of_the_cell_muB": 2.0, "highest_filled_and_lowest_empty_level_on_the_mesh_from_the_vacuum_eV": [-5.15, -4.13]}, "heaped": {"moment_of_the_cell_muB": 6.0, "highest_filled_and_lowest_empty_level_on_the_mesh_from_the_vacuum_eV": [-4.76, -3.77]}, "clean slab": {"band_edges_from_the_vacuum_on_a_3x3_mesh_through_Gamma_eV": [-6.38, -4.23]}}, "lone_adatom": {"binding_against_the_free_atom_eV": {"r²SCAN+rVV10": 2.84, "PBEsol": 3.76, "rev-vdW-DF2": 3.19, "HSE06+D3(BJ)": 2.71}, "in_r²SCAN+rVV10": {"each_atom's_nearest_in_the_slab_ang": ["S 2.24, S 2.24, S 2.24"], "heights_over_the_clean_slab's_highest_atom_but_H_ang": [1.2], "largest_move_of_a_slab_atom_but_H_ang": 0.14, "bader_charge_e": 0.42, "atoms'_Hirshfeld_moments_muB": [1.3], "moment_of_the_cell_muB": 2.0, "highest_filled_and_lowest_empty_level_on_the_mesh_from_the_vacuum_eV": [-5.03, -4.4]}}, "free_atom's_unpaired_electrons": {"r²SCAN+rVV10": 4.0, "PBEsol": 4.0, "rev-vdW-DF2": 4.0, "HSE06+D3(BJ)": 4.0}, "bulk_metal_cohesive_energy_eV": {"r²SCAN+rVV10": 6.67, "PBEsol": 7.77, "rev-vdW-DF2": 7.16}, "clean_slab_in_r²SCAN+rVV10": {"band_edges_from_the_vacuum_on_a_3x3_mesh_through_Gamma_eV": [-6.16, -4.39]}, "notes_on_the_results": {"doubts": ["With 2 Ru, a heaped structure that was about 0.8 eV lower on the rough settings didn't keep that form as it was relaxed further. So the heaped one that is left lies high, and the energies that would rest on it are left out.", "With 2 Ru a reacted structure lies lower in r²SCAN+rVV10, so the intact ones that the energies use are only metastable.", "The program questioned the state or energy of the heaped cluster in HSE06+D3(BJ) (dispersion_reference_change)."]}, "run_times": ["relaxations with a learned potential, and not DFT, 6 runs (49 to 50 atoms): 1 to 11 s each on one shared H100.", "search for a cluster's structures on the learned potential PET-MAD-S v1.6.0, 2 runs (49 to 50 atoms): 101 to 170 s each on 8 vCPUs (AMD EPYC, Intel Xeon).", "search for a cluster's structures on the learned potential PET-OMat-S v1.0.0, 2 runs (49 to 50 atoms): 75 to 135 s each on 8 vCPUs (AMD EPYC, Intel Xeon).", "r²SCAN+rVV10 points of a first look at a cluster, in the DFT code, 11 runs (49 to 50 atoms): 65 to 498 s each on 8 vCPUs (AMD EPYC, Intel Xeon).", "r²SCAN+rVV10 points of a first look at a cluster (first steps chosen on PET-MAD-S v1.6.0, corrected to them), in the DFT code, 5 runs (49 to 50 atoms): 80 to 383 s each on 8 vCPUs (AMD EPYC).", "r²SCAN+rVV10 points of a first look at a cluster (first steps chosen on PET-OMat-S v1.0.0, corrected to them), in the DFT code, 7 runs (49 to 50 atoms): 79 to 395 s each on 8 vCPUs (AMD EPYC).", "r²SCAN+rVV10 points that relax a cluster (first steps chosen on PET-MAD-S v1.6.0, corrected to them), in the DFT code, 4 runs (49 to 50 atoms): 31 to 123 s each on 8 vCPUs (AMD EPYC).", "r²SCAN+rVV10 points that relax a cluster, in the DFT code (50 atoms): 387 s on 8 vCPUs (AMD EPYC).", "r²SCAN+rVV10 points that relax a cluster (first steps chosen on PET-OMat-S v1.0.0, corrected to them), in the DFT code, 3 runs (50 atoms): 41 to 228 s each on 8 vCPUs (AMD EPYC).", "r²SCAN+rVV10 points that relax a cluster, with the search for lower states (first steps chosen on PET-MAD-S v1.6.0, corrected to them), in the DFT code, 4 runs (49 to 50 atoms): 97 to 1,344 s each on 16 vCPUs (AMD EPYC).", "r²SCAN+rVV10 points that relax a cluster, with the search for lower states (first steps chosen on PET-OMat-S v1.0.0, corrected to them), in the DFT code (50 atoms): 152 s on 16 vCPUs (AMD EPYC).", "PBEsol points that relax a cluster, with the search for lower states (first steps chosen on PET-MAD-S v1.6.0, corrected to them), in the DFT code, 3 runs (49 to 50 atoms): 72 to 282 s each on 16 vCPUs (AMD EPYC).", "rev-vdW-DF2 points that relax a cluster, with the search for lower states (first steps chosen on PET-MAD-S v1.6.0, corrected to them), in the DFT code, 3 runs (49 to 50 atoms): 90 to 382 s each on 16 vCPUs (AMD EPYC).", "HSE06+D3(BJ) single point of a cluster on its slab, with the search for lower states, in the DFT code, 2 runs (49 to 50 atoms): 30 to 67 s each on one H200.", "r²SCAN+rVV10 single points of a cluster lifted off its slab, with the search for lower states, in the DFT code, 2 runs (2 atoms): 78 to 79 s each on 8 vCPUs (AMD EPYC).", "HSE06+D3(BJ) single point of a cluster on its slab, with the search for lower states, in the DFT code (50 atoms): 5,678 s on 32 vCPUs (Intel Xeon).", "r²SCAN+rVV10 scan of a sheet's lattice constant in the DFT code (3 atoms): 13 s on 8 vCPUs (AMD EPYC).", "r²SCAN+rVV10 relaxation of a clean slab (48 atoms): 125 s on 16 vCPUs (AMD EPYC).", "test of whether clusters break a slab's bonds, on the learned potential PET-MAD-S v1.6.0 (52 atoms): 90 s on 4 vCPUs (AMD EPYC).", "test of whether clusters break a slab's bonds, on the learned potential PET-OMat-S v1.0.0 (52 atoms): 84 s on 4 vCPUs (AMD EPYC).", "drawing of a cluster's random starts, 14 runs (49 to 54 atoms): 1 to 3 s each on 4 vCPUs (AMD EPYC).", "PBEsol scan of a sheet's lattice constant in the DFT code (3 atoms): 12 s on 8 vCPUs (AMD EPYC).", "PBEsol relaxation of a clean slab, 2 runs (48 atoms): 7 to 36 s each on 16 vCPUs (AMD EPYC).", "rev-vdW-DF2 scan of a sheet's lattice constant in the DFT code (3 atoms): 16 s on 8 vCPUs (AMD EPYC).", "rev-vdW-DF2 relaxation of a clean slab, 2 runs (48 atoms): 13 to 48 s each on 16 vCPUs (AMD EPYC).", "r²SCAN+rVV10 single point of a clean slab, with the search for lower states, in the DFT code (48 atoms): 108 s on 16 vCPUs (AMD EPYC).", "r²SCAN+rVV10 states of a free atom in the DFT code (1 atoms): 40 s on 8 vCPUs (AMD EPYC).", "r²SCAN+rVV10 relaxation of a bulk metal in the DFT code (2 atoms): 12 s on 8 vCPUs (AMD EPYC).", "r²SCAN+rVV10 single point of a clean slab, for its band edges, in the DFT code (48 atoms): 11 s on one H200.", "PBEsol single point of a clean slab, with the search for lower states, in the DFT code (48 atoms): 35 s on 16 vCPUs (AMD EPYC).", "PBEsol states of a free atom in the DFT code (1 atoms): 14 s on 8 vCPUs (AMD EPYC).", "PBEsol relaxation of a bulk metal in the DFT code (2 atoms): 8 s on 8 vCPUs (AMD EPYC).", "rev-vdW-DF2 single point of a clean slab, with the search for lower states, in the DFT code (48 atoms): 43 s on 16 vCPUs (AMD EPYC).", "rev-vdW-DF2 states of a free atom in the DFT code (1 atoms): 24 s on 8 vCPUs (AMD EPYC).", "rev-vdW-DF2 relaxation of a bulk metal in the DFT code (2 atoms): 9 s on 8 vCPUs (AMD EPYC).", "HSE06+D3(BJ) single point of a clean slab, with the search for lower states, in the DFT code (48 atoms): 298 s on 32 vCPUs (AMD EPYC).", "HSE06+D3(BJ) states of a free atom in the DFT code (1 atoms): 29 s on 8 vCPUs (AMD EPYC).", "HSE06+D3(BJ) single point of a clean slab, for its band edges, in the DFT code (48 atoms): 9 s on one H200."]}